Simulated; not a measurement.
{"formula": "Ca3P6O6N8", "space_group": "P-3", "property": "phonon spectrum", "method": {"name": "harmonic phonons by finite displacements in r²SCAN", "program": "Our DFT code for the forces and phonopy 4.13 for the interpolation, with our own scripts for the force constants and sums", "known_error": "In our tests of r²SCAN, 11 of 136 crystals with a measured structure had an imaginary mode, and in 7 crystals whose lowest mode was at 20i to 73i cm⁻¹, VASP's lay within 9 cm⁻¹ of it."}, "notes": ["The force constants are from frozen waves at 4 distinct wavevectors, on a superlattice that is at least 11 Å across.", "The LO–TO splitting is from Born charges and ε∞ found by perturbation theory in our DFT code with r²SCAN.", "The optical frequencies at Γ are without the shift of the longitudinal modes.", "The zone's boundary is listed only where a wave doubles the cell.", "The dispersion's lines are in the reciprocal axes of the conventional cell, and run from Γ up to the wave that doubles the primitive cell. A point with * is interpolated, which is least sure for the lowest branches, and can make a real mode imaginary. At ζ = 0 the longitudinal modes have their shift for that direction.", "A negative frequency is an imaginary one.", "The remaining notes are on the crystal's structure and ground state.", "The gap in r²SCAN is typically 20 to 30% too narrow, by our tests."], "caution": "Some of these results are doubtful; see the notes after them.", "structure": {"cell": {"a": 7.224, "c": 5.834}, "sites": [["Ca", "1a", 0, 0, 0], ["Ca", "2d", "1/3", "2/3", 0.1184], ["P", "6g", 0.1779, 0.3966, 0.6172], ["O", "6g", 0.0748, 0.3605, 0.8532], ["N", "2d", "1/3", "2/3", 0.5878], ["N", "6g", 0.0334, 0.3338, 0.3896]], "relaxed_in": "r²SCAN", "starting_structure": "a guess, made by putting other elements into another crystal's structure, and relaxing or resizing it with learned potentials"}, "values": {"has_imaginary_modes": true, "most_imaginary_frequency_cm-1": -21, "most_imaginary_at": "L", "highest_frequency_cm-1": 1281, "optical_frequencies_at_gamma_cm-1": [60, 60, 91, 91, 92, 147, 147, 156, 175, 178, 185, 185, 202, 206, 219, 222, 222, 250, 250, 300, 313, 313, 323, 323, 345, 371, 371, 390, 402, 402, 444, 444, 458, 468, 468, 502, 543, 543, 560, 560, 578, 586, 649, 654, 754, 754, 775, 815, 815, 886, 906, 906, 955, 955, 1040, 1059, 1059, 1073, 1073, 1105, 1147, 1191, 1191, 1204, 1204, 1240], "highest_longitudinal_frequency_at_gamma_cm-1": 1281, "frequencies_at_zone_boundary_cm-1": {"L": [-21, 46, 61, 86, 89, 103, 123, 123, 135, 147, 166, 185, 185, 190, 210, 222, 226, 242, 247, 252, 262, 281, 297, 305, 311, 321, 323, 331, 351, 353, 373, 382, 392, 433, 452, 472, 477, 481, 515, 521, 531, 565, 572, 586, 612, 655, 663, 705, 731, 774, 831, 840, 877, 904, 928, 965, 976, 1055, 1064, 1072, 1081, 1100, 1116, 1152, 1184, 1203, 1211, 1238, 1250], "A": [37, 37, 61, 61, 87, 96, 96, 124, 124, 133, 160, 173, 181, 181, 184, 212, 223, 232, 232, 238, 256, 256, 306, 306, 322, 322, 335, 355, 382, 382, 387, 404, 404, 450, 450, 450, 468, 468, 500, 540, 540, 558, 558, 584, 591, 650, 653, 745, 745, 776, 814, 814, 892, 905, 905, 951, 951, 1068, 1068, 1081, 1081, 1113, 1114, 1147, 1189, 1189, 1203, 1203, 1278], "M": [55, 65, 68, 77, 89, 92, 108, 127, 142, 152, 163, 169, 171, 185, 193, 214, 228, 232, 246, 250, 260, 285, 294, 300, 314, 327, 332, 346, 347, 353, 365, 373, 391, 432, 441, 473, 479, 484, 514, 524, 533, 566, 568, 586, 626, 659, 675, 711, 738, 775, 832, 843, 876, 903, 938, 984, 996, 1025, 1055, 1068, 1081, 1089, 1091, 1152, 1188, 1198, 1198, 1253, 1264]}, "dispersion_cm-1": {"(ζ, 0, 0)": {"ζ = 0": [0, 0, 0, 60, 91, 91, 92, 127, 147, 156, 163, 175, 178, 185, 185, 202, 206, 219, 222, 222, 250, 250, 300, 313, 316, 323, 323, 345, 371, 371, 390, 402, 411, 444, 458, 468, 468, 472, 502, 543, 543, 560, 578, 586, 605, 649, 654, 754, 754, 775, 815, 815, 886, 906, 955, 955, 988, 1040, 1059, 1059, 1073, 1085, 1105, 1147, 1191, 1204, 1204, 1240, 1265], "ζ = 1/4*": [39, 43, 63, 81, 87, 93, 100, 134, 141, 146, 160, 170, 175, 181, 185, 211, 212, 222, 226, 243, 262, 262, 301, 313, 316, 318, 324, 343, 360, 371, 379, 386, 398, 442, 450, 465, 472, 479, 509, 529, 538, 565, 579, 582, 617, 655, 660, 733, 746, 776, 825, 830, 880, 905, 946, 970, 993, 1032, 1057, 1065, 1079, 1083, 1101, 1149, 1190, 1199, 1202, 1247, 1265], "ζ = 1/2": [55, 65, 68, 77, 89, 92, 108, 127, 142, 152, 163, 169, 171, 185, 193, 214, 228, 232, 246, 250, 260, 285, 294, 300, 314, 327, 332, 346, 347, 353, 365, 373, 391, 432, 441, 473, 479, 484, 514, 524, 533, 566, 568, 586, 626, 659, 675, 711, 738, 775, 832, 843, 876, 903, 938, 984, 996, 1025, 1055, 1068, 1081, 1089, 1091, 1152, 1188, 1198, 1198, 1253, 1264]}, "(ζ, ζ, 0)": {"ζ = 0": [0, 0, 0, 60, 91, 91, 92, 127, 147, 156, 163, 175, 178, 185, 185, 202, 206, 219, 222, 222, 250, 250, 300, 313, 316, 323, 323, 345, 371, 371, 390, 402, 411, 444, 458, 468, 468, 472, 502, 543, 543, 560, 578, 586, 605, 649, 654, 754, 754, 775, 815, 815, 886, 906, 955, 955, 988, 1040, 1059, 1059, 1073, 1085, 1105, 1147, 1191, 1204, 1204, 1240, 1265], "ζ = 1/3*": [54, 54, 56, 92, 106, 106, 113, 135, 149, 149, 155, 155, 180, 180, 186, 226, 226, 236, 246, 246, 273, 289, 289, 296, 320, 320, 326, 344, 355, 355, 355, 383, 383, 443, 449, 449, 478, 478, 490, 547, 547, 570, 570, 571, 633, 670, 670, 693, 758, 758, 840, 840, 878, 908, 949, 949, 1016, 1029, 1059, 1059, 1086, 1088, 1088, 1152, 1193, 1193, 1196, 1258, 1258], "ζ = 1/2": [55, 65, 68, 77, 89, 92, 108, 127, 142, 152, 163, 169, 171, 185, 193, 214, 228, 232, 246, 250, 260, 285, 294, 300, 314, 327, 332, 346, 347, 353, 365, 373, 391, 432, 441, 473, 479, 484, 514, 524, 533, 566, 568, 586, 626, 659, 675, 711, 738, 775, 832, 843, 876, 903, 938, 984, 996, 1025, 1055, 1068, 1081, 1089, 1091, 1152, 1188, 1198, 1198, 1253, 1264]}, "(0, 0, ζ)": {"ζ = 0": [0, 0, 0, 60, 60, 91, 91, 101, 147, 147, 156, 175, 185, 185, 192, 206, 217, 222, 222, 250, 250, 284, 300, 313, 313, 323, 323, 355, 371, 371, 390, 402, 402, 444, 444, 458, 468, 468, 502, 543, 543, 560, 560, 580, 586, 652, 654, 754, 754, 775, 815, 815, 898, 906, 906, 955, 955, 1059, 1059, 1073, 1073, 1105, 1114, 1147, 1191, 1191, 1204, 1204, 1281], "ζ = 1/4*": [38, 38, 57, 57, 88, 90, 90, 103, 137, 137, 153, 169, 183, 183, 186, 209, 223, 227, 227, 253, 253, 264, 313, 313, 317, 319, 319, 356, 376, 376, 389, 404, 404, 447, 447, 454, 468, 468, 501, 541, 541, 559, 559, 582, 588, 651, 654, 749, 749, 776, 815, 815, 895, 906, 906, 953, 953, 1063, 1063, 1077, 1077, 1109, 1114, 1147, 1190, 1190, 1204, 1204, 1280], "ζ = 1/2": [37, 37, 61, 61, 87, 96, 96, 124, 124, 133, 160, 173, 181, 181, 184, 212, 223, 232, 232, 238, 256, 256, 306, 306, 322, 322, 335, 355, 382, 382, 387, 404, 404, 450, 450, 450, 468, 468, 500, 540, 540, 558, 558, 584, 591, 650, 653, 745, 745, 776, 814, 814, 892, 905, 905, 951, 951, 1068, 1068, 1081, 1081, 1113, 1114, 1147, 1189, 1189, 1203, 1203, 1278]}}, "density_of_states": {"bin_width_cm-1": 100, "percent_of_modes": [8, 13, 12, 15, 8, 9, 4, 4, 4, 6, 7, 6, 5], "percent_imaginary": "<0.1"}, "mean_frequency_cm-1": null, "zero_point_energy_meV_per_atom": null, "vibrational_entropy_J_per_K_mol_atoms": null, "isochoric_heat_capacity_J_per_K_mol_atoms": null}, "ground_state": {"method": "r²SCAN", "program": "our DFT code", "energy_above_hull_meV_per_atom": 4, "magnetic_order": "none"}, "notes_on_the_results": {"notes": ["There are imaginary modes at 1 of the 4 wavevectors that were calculated. The lowest calculated mode is 21i cm⁻¹ at L. It has 38% of its kinetic energy on Ca, 22% on N, 20% on P and 20% on O, and moves the atoms mostly perpendicular to c. So the crystal would probably distort at 0 K, unless zero-point motion prevents it. Heat can make such a structure stable, which harmonic phonons can't show.", "The sums over the modes don't count as values, since they need every mode to be real. With every imaginary mode taken as a real one of the same size, the sums over the zone give a mean frequency of 538 cm⁻¹, a zero-point energy of 100.0 meV per atom, and at 298 K an entropy of 15.6 and a heat capacity of 15.2 J/(K·mol of atoms). The lowest gap in the spectrum runs from 411 to 432 cm⁻¹."]}, "run_times": {"this_property": ["Our DFT code, r²SCAN single point, 25 runs (23 atoms, 48 k-points): 14 to 24 s each on 4 vCPUs (AMD EPYC), summing to 8.8 min.", "Our DFT code, r²SCAN single point, 84 runs (46 atoms, 24 k-points): 10 to 21 s each on 16 vCPUs (AMD EPYC), summing to 21 min.", "Our DFT code, r²SCAN DFPT permittivity and Born charges with their ground state (23 atoms, 4×4×4 k-mesh, further k-points of its own for the field's response): 11 s on 16 vCPUs (AMD EPYC).", "phonopy, phonon spectrum and thermal properties from given force constants (23 atoms): 12 s on 4 vCPUs (AMD EPYC).", "phonopy, phonon density of states from given force constants (23 atoms): 6 s on 4 vCPUs (AMD EPYC).", "phonopy, phonon dispersion from given force constants (23 atoms): 2 s on 4 vCPUs (AMD EPYC).", "Together these used 6.4 vCPU-hours."]}}